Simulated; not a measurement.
{"material": "I4/mmm Pa(110) on Pmc2₁ AlInN₂(010) [wurtzite (10-10)]", "family": "metals on semiconductors and insulators", "design": {"substrate": "AlInN2", "film": "Pa", "fit": 1}, "method": "One abrupt interface between two stoichiometric slabs in vacuum, at 0 K, with the film strained to the substrate. Indices are on the axes of each space group's standard setting. Each crystal was relaxed beforehand in r²SCAN+rVV10 in VASP. The learned potential PET-MAD ranked its faces and endings, and with D3 chose the arrangement, and but for magnetic metals and some other magnets set the film's thinning and inner displacements and each slab's far face, which DFT holds as they are. r²SCAN+rVV10 in our DFT code (PAW, 480 eV, dipole correction) relaxed up to 6 Å on each side of the interface, and the same atoms of each slab alone, for up to three pairs of endings. The values are those of the pair with the highest work of separation less the cost of its two cuts, which is the potential's less what the bare slabs gain in DFT. Band edges are those of the unstrained bulk crystals in HSE06, plus any spin–orbit shift from r²SCAN in VASP, lined up by the atoms' potentials in each slab's middle, and followed to the interface along any field there.", "check_against_measurements": {"summary": "The barriers were compared with published measurements on 249 pairs, whatever face was measured and with a pair's two barriers related by its measured gap, and were 0.45 eV off for electrons and 0.53 for holes (root mean square), with the largest misses on wide gaps. Their differences between two substrates under one metal beat predicting none, though for electrons only narrowly without the gaps of over 5 eV, but those between two metals on one substrate didn't: they were 0.44 eV off against 0.38, though 70% of those measured at 0.2 eV or more had the right sign. The works were compared with those of 62 pairs, mostly from liquid drops on ceramics or glass and then raised by 28% (the median by which the solid metals' calculated surface energies exceed their liquids' measured surface tensions), and were 0.76 J/m² too high on average, most of all on nitrides, SiC and diamond, and their differences were worse than predicting none (1.04 against 0.54 J/m²). The dipole is unchecked. Where two metals' barriers were calculated to differ by 0.65 eV or more, the measured difference was typically a third of that, so a ranking of metals is the calculation's, and may not hold in real contacts. The 25 electron barriers that were calculated at 0.6 eV or less, with 1.5 eV or more for holes, were 0.5 eV too low on average. About a fifth of the library was added after this comparison: most of its magnets, ordered alloys and semimetals, every crystal of over 24 atoms, and those with Pr, Nd or a noble gas. Eleven electron barriers with those metals, seven of them Cr's, were then 0.77 eV off, or 0.43 without Cr on BN, which was 2.2 eV too low. Three more were stopped unfinished.", "properties": {"electron barrier": {"bar": "missed, with an error in a change of substrate of 0.63 eV, against a bar of 0.40 and 1.31 for predicting no change", "least_change_taken_as_resolved": "0.65 eV"}, "hole barrier": {"bar": "missed, with an error in a change of substrate of 0.80 eV, against a bar of 0.40 and 1.71 for predicting no change", "least_change_taken_as_resolved": "0.8 eV"}}, "failed": {"a barrier's change between two metals on one substrate": "an error of 0.44 eV, against a bar of 0.40 and 0.38 for predicting no change", "work of separation": "an error in a change of 1.04 J/m², against a bar of 0.45 and 0.54 for predicting no change"}}, "known_limit": "Against measurements of liquid metals on crystals with a gap, this method's works of separation did worse than predicting no change. They are those of ideal, clean faces, and can be many times the measured ones, above all on diamond, SiC and nitrides.", "warnings": ["Under this face, AlInN₂'s ordered cell has planes with unlike shares of In and Al, where a random alloy's are alike. So its bare levels and the values belong to this ordering and ending, and needn't be the alloy's.", "AlInN₂ is a small ordered cell, which stands for a crystal whose mixed atoms are usually disordered. Its gap and band edges may differ from a random one's by a few tenths of an eV.", "Nothing tests how far the two crystals would react in time, or whether this interface could be grown. Other faces, endings or oxygen contents can give very different values."], "substrate": {"formula": "AlInN2", "space_group": "Pmc2_1", "lattice_lengths_A": [3.288, 5.762, 5.368], "face": "(010)", "cells_in_the_ending": 1, "outer_planes_before_relaxing": "InN, AlN at 1.0 Å, AlN at 2.7 Å", "on_the_relaxed_bare_face": "each element's outermost atom lies at a depth of 0.0 Å for N, 0.1 Å for In and 0.8 Å for Al", "hse06_gap_eV": 2.51, "r2scan_rvv10_gap_without_spin_orbit_coupling_eV": 1.75, "spin_orbit_coupling_included": true, "bare_ionisation_energy_eV": 6.04, "bare_electron_affinity_eV": 3.52}, "film": {"formula": "Pa", "space_group": "I4/mmm", "lattice_lengths_A": [3.911, 3.911, 3.18], "face": "(110)", "cells_in_the_ending": 1, "outer_planes_before_relaxing": "Pa, Pa at 2.8 Å", "note": "The lattice lengths are the unstrained crystal's, and the bare levels the strained film's.", "bare_work_function_eV": 3.69}, "fit": "2 cells of Pa(110) on 1 of AlInN₂(010), with [1-1-1] along [100], in 17.7 Å² and 42 atoms; the film is strained by +3.1% and −2.6% in the plane and +0.2% along its normal", "values": {"electron_barrier_eV": 0.53, "hole_barrier_eV": 1.99, "work_of_separation_J_per_m2": 3.43, "shortest_distance_across_A": 2.19, "interface_dipole_eV": -0.36}, "standard_errors": {}, "definitions": {"electron_barrier_eV": "The substrate's conduction edge less the Fermi level.", "hole_barrier_eV": "The Fermi level less the substrate's valence edge.", "work_of_separation_J_per_m2": "The energy to part the interface into two relaxed slabs, with the film still strained.", "shortest_distance_across_A": "The shortest distance between an atom of the substrate and one of the film.", "interface_dipole_eV": "How far joining raises the film's levels against the substrate's, from where a common vacuum level puts them."}, "search": ["the learned potential PET-MAD, with D3's dispersion, relaxed 32 placings, and has a work of separation of 3.87 J/m² for this one", "AlInN₂ ends, before relaxing and in one cell of its face, in InN, AlN at 1.0 Å, AlN at 2.7 Å", "AlInN₂'s indices are on its ordered cell's axes, and its (010) is the (10-10) face of its parent wurtzite"], "other_endings": [], "bonding": "shortest distance across 2.19 Å (Pa–N, the film's atom first); contacts within 1.17 times their covalent radii and 0.7 Å of both atoms' shortest: Pa–N 5.7 per nm² at 2.19 Å, Pa–In 11.3 per nm² at 3.26–3.28 Å", "structure": {"cell_A": [[3.288, 0.0, 0.0], [0.0, 5.368, 0.0], [0.0, 0.0, 48.0]], "symbols": "In N Al N N Al N In In N Al N N Al N In In N Al N N Al N In In N Al N N Al N In Pa Pa Pa Pa Pa Pa Pa Pa Pa Pa", "substrate_atoms": 32, "positions_from_the_learned_potential_A": [[3.29, 5.17, 6.91], [3.29, 3.13, 6.75], [1.64, 2.66, 7.53], [1.64, 0.78, 7.77], [1.64, 3.48, 9.3], [1.64, 5.35, 9.51], [3.29, 0.51, 10.33], [3.29, 2.69, 10.39], [0.0, 5.36, 12.42], [0.0, 3.18, 12.5], [1.64, 2.67, 13.37], [1.64, 0.8, 13.52], [1.64, 3.48, 15.06], [1.64, 5.36, 15.21], [0.0, 0.5, 16.08], [0.0, 2.68, 16.16], [0.0, 5.36, 18.19], [0.0, 3.18, 18.26], [1.64, 2.67, 19.13], [1.64, 0.8, 19.28], [1.64, 3.48, 20.82], [1.64, 5.36, 20.98], [0.0, 0.5, 21.84], [0.0, 2.68, 21.92], [0.0, 5.36, 23.92], [0.0, 3.18, 24.02], [1.65, 2.67, 24.87], [1.65, 0.79, 25.03], [1.64, 3.49, 26.56], [1.65, 5.37, 26.7], [0.01, 0.45, 27.64], [3.29, 2.86, 27.78], [3.08, 0.8, 41.25], [2.41, 1.91, 38.6], [3.21, 0.63, 35.87], [2.61, 1.45, 33.04], [1.65, 3.2, 30.66], [1.43, 3.48, 41.25], [0.77, 4.6, 38.6], [1.57, 3.31, 35.87], [0.93, 4.32, 33.12], [3.29, 0.36, 29.83]], "relaxed_positions_A": [[3.29, 5.17, 6.91], [3.29, 3.13, 6.75], [1.64, 2.66, 7.53], [1.64, 0.78, 7.77], [1.64, 3.48, 9.3], [1.64, 5.35, 9.51], [3.29, 0.51, 10.33], [3.29, 2.69, 10.39], [0.0, 5.36, 12.42], [0.0, 3.18, 12.5], [1.64, 2.67, 13.37], [1.64, 0.8, 13.52], [1.64, 3.48, 15.06], [1.64, 5.36, 15.21], [0.0, 0.5, 16.08], [0.0, 2.68, 16.16], [0.0, 5.36, 18.19], [0.0, 3.18, 18.26], [1.64, 2.67, 19.13], [1.64, 0.8, 19.28], [1.64, 3.48, 20.82], [1.64, 5.36, 20.98], [0.0, 0.5, 21.84], [0.0, 2.68, 21.92], [-0.0, 5.36, 23.95], [-0.0, 3.19, 24.02], [1.64, 2.68, 24.88], [1.64, 0.8, 25.05], [1.64, 3.5, 26.55], [1.64, 5.37, 26.74], [0.0, 0.48, 27.67], [3.29, 2.87, 27.78], [3.44, 0.75, 41.16], [2.77, 1.86, 38.51], [3.58, 0.57, 35.79], [2.48, 1.59, 32.98], [1.66, 3.12, 30.6], [1.8, 3.43, 41.16], [1.13, 4.54, 38.51], [1.93, 3.26, 35.79], [0.84, 4.35, 33.03], [3.27, 0.42, 29.86]], "largest_force_eV_per_A": 0.079}, "run_times": ["structure search with the learned potential PET-MAD and D3 (42 atoms): 102 s on 16 vCPUs (AMD EPYC).", "r²SCAN+rVV10 potentials and edges of a bulk crystal in our DFT code (8 atoms): 5 s on 16 vCPUs (AMD EPYC).", "HSE06 band edges of a bulk crystal in our DFT code (8 atoms): 9 s on 16 vCPUs (AMD EPYC).", "r²SCAN+rVV10 relaxation of a slab in our DFT code, 2 runs (10 to 42 atoms): 268 to 1,776 s each on 16 vCPUs (Intel Xeon).", "r²SCAN+rVV10 single point of a slab in our DFT code, 2 runs (10 to 42 atoms): 73 to 551 s each on 16 vCPUs (Intel Xeon).", "r²SCAN+rVV10 relaxation of a slab in our DFT code (32 atoms): 63 s on 16 vCPUs (Intel Xeon).", "r²SCAN+rVV10 single point of a slab in our DFT code (32 atoms): 98 s on 16 vCPUs (Intel Xeon)."]}